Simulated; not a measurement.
{"title": "Ordered monolayers of R–COOH (R = 1H,1H,2H,2H-perfluorodecyl) on bare monoclinic HfO₂(001)", "method": "Plane-wave PAW DFT in VASP 6.6.1, at 0 K with no vibrations. rev-vdW-DF2 relaxed the structures, and r²SCAN+rVV10, optB88-vdW and BEEF-vdW are single points on those. The three vdW-DFs use VASP's recommended PAW datasets at 500 eV, and r²SCAN+rVV10 harder ones at 600 eV. The single points have real-space projectors, a dipole correction and on a metal a finer mesh of k-points than the relaxations. Smearing is Gaussian, of 0.15 eV on a metal and otherwise 0.03, and energies are extrapolated to none. At each density, rigid molecules with extended chains were packed from random starts, the learned potential PET-MAD-S with D3 relaxed and varied the best of those, and DFT relaxed the lowest few. The free molecule is the lowest of up to four conformers, with its chain extended. A second search on the potential began from the lowest arrangements of the heads and their protons that it had found with ethyl tails.", "known_errors": "This kind of calculation missed our marks against measured monolayers, each of which was compared at its measured density, or else at the one with the lowest energy per molecule. For 33 layers the change of work function was off by 0.5 to 0.6 eV (69 to 87%, by the functional), mostly too negative, which is about as poor as guessing one value. Only 8 of those were measured from a clean face, and there rev-vdW-DF2 was off by 0.4 eV (56%). The tilts of 22 were off by 23° (109%), mostly too large. The thicknesses of 13 were off by 18%, and the densities of 18 by 19%, both mostly too small. The energies are unchecked. A second, harder search of 55 random layers found a packing over 0.1 eV lower for 3 of them, by up to 0.3 eV (16%). It moved their changes of work function, which depend strongly on the packing, by about 0.14 eV (12%) on average, and by up to 1.6 eV. Finer k-points moved 16 layers' energies by at most 0.02 eV (0.3% on average). The layer is a perfect crystal with at most three molecules in its cell, on a flat face. So small a cell can space the heads unevenly, which overstates a layer's crowding. A real layer has disordered chains, domains and pinholes, and may rebuild the face, as thiolates do on Cu, Ag and Au by binding adatoms. The search started from the stated form of the head, with acidic protons free to move, so another form may be lower. No barrier to forming the layer, or to its falling apart, was calculated. The energies leave out the entropy that a gas loses on binding, and any solvent, so they don't by themselves say which density forms. ", "face": {"name": "bare monoclinic HfO₂(001)", "made": "The slab was cut from the bulk crystal, with 4 trilayers, of which the lowest is held. Its back is bare and relaxed. It keeps the lattice constants of r²SCAN+rVV10, and was relaxed again in each layer's own cell.", "reference": "In some cells the clean face takes another form, which in rev-vdW-DF2 lowers its energy by 0.26 eV per nm², and changes its work function by +0.32 eV. The energies and changes of work function all count from that form, whose gain per area and vacuum level are from runs in one such cell."}, "molecule": {"formula": "C₁₁H₅F₁₇O₂", "smiles": "OC(=O)CCC(F)(F)C(F)(F)C(F)(F)C(F)(F)C(F)(F)C(F)(F)C(F)(F)C(F)(F)F", "R": "1H,1H,2H,2H-perfluorodecyl"}, "equation": "R–COOH → RCOO* + H*", "notation": "* marks what is on the face, and a negative energy is downhill from the clean face and the gas. The H* is on one of the face's anions. A tilt is from the face's normal, and the thickness runs from the clean face's highest atom to each molecule's highest, both other than H, and is averaged over the cell's molecules. The change of work function is that of the vacuum level over the face, against that under the slab. It leaves out band bending.", "layers": [{"molecules_per_nm²": 3.79, "area_per_molecule_Å²": 26.4, "molecules_in_the_cell": 1, "k_points": "3×3", "energy_of_the_equation_per_molecule_eV": {"rev-vdW-DF2": -2.97, "r²SCAN+rVV10": -3.43, "optB88-vdW": -3.6, "BEEF-vdW": -2.61}, "energy_per_area_in_rev-vdW-DF2_eV_per_nm²": -11.3, "change_of_work_function_eV": {"rev-vdW-DF2": -0.35, "r²SCAN+rVV10": -0.39, "optB88-vdW": -0.35, "BEEF-vdW": -0.28}, "tilt_of_each_tail_degrees": [19], "thickness_Å": 14.4, "gauche_bonds_within_the_cell's_tails": 0, "each_molecule's_bonds_to_the_face_Å": ["O–Hf 2.25, O–Hf 2.31, O–Hf 2.47"], "packings_relaxed_with_the_potential": 222, "DFT's_other_packings_above_it_eV_per_molecule": [0.1, 0.28], "notes_on_the_results": {"doubts": ["One of the face's O has moved by 0.8 Å under the layer, and the values include that change of the face."]}}, {"molecules_per_nm²": 2.53, "area_per_molecule_Å²": 39.6, "molecules_in_the_cell": 2, "k_points": "2×3", "energy_of_the_equation_per_molecule_eV": {"rev-vdW-DF2": -3.21, "r²SCAN+rVV10": -3.63, "optB88-vdW": -3.74, "BEEF-vdW": -2.91}, "energy_per_area_in_rev-vdW-DF2_eV_per_nm²": -8.1, "change_of_work_function_eV": {"rev-vdW-DF2": -1.28, "r²SCAN+rVV10": -1.3, "optB88-vdW": -1.28, "BEEF-vdW": -1.22}, "tilt_of_each_tail_degrees": [43, 52], "thickness_Å": 11.5, "gauche_bonds_within_the_cell's_tails": 0, "each_molecule's_bonds_to_the_face_Å": ["O–Hf 2.11, O–Hf 2.30", "O–Hf 2.08, O–Hf 2.26"], "packings_relaxed_with_the_potential": 412, "DFT's_other_packings_above_it_eV_per_molecule": [0.14, 0.39], "notes_on_the_results": {"doubts": ["One of the face's O has moved by 2.1 Å under the layer, and the values include that change of the face."]}}, {"molecules_per_nm²": 1.9, "area_per_molecule_Å²": 52.8, "molecules_in_the_cell": 1, "k_points": "2×3", "energy_of_the_equation_per_molecule_eV": {"rev-vdW-DF2": -3.34, "r²SCAN+rVV10": -3.75, "optB88-vdW": -3.92, "BEEF-vdW": -3.12}, "energy_per_area_in_rev-vdW-DF2_eV_per_nm²": -6.3, "change_of_work_function_eV": {"rev-vdW-DF2": -0.57, "r²SCAN+rVV10": -0.58, "optB88-vdW": -0.57, "BEEF-vdW": -0.53}, "tilt_of_each_tail_degrees": [63], "thickness_Å": 8.6, "gauche_bonds_within_the_cell's_tails": 0, "each_molecule's_bonds_to_the_face_Å": ["O–Hf 2.06, O–Hf 2.27"], "packings_relaxed_with_the_potential": 238, "DFT's_other_packings_above_it_eV_per_molecule": [0.12], "notes_on_the_results": {"doubts": ["One of the face's O has moved by 1.9 Å under the layer, and the values include that change of the face."]}}], "between_the_densities": {"molecules_per_nm²_with_the_lowest_energy_per_molecule": {"rev-vdW-DF2": 1.9, "r²SCAN+rVV10": 1.9, "optB88-vdW": 1.9, "BEEF-vdW": 1.9}, "one_density_is_within_0.05_eV_of_the_lowest_in_every_method": true, "energy_of_each_added_molecule_eV": {"from 1.90 to 2.53 per nm²": {"rev-vdW-DF2": -2.8, "r²SCAN+rVV10": -3.3, "optB88-vdW": -3.2, "BEEF-vdW": -2.3}, "from 2.53 to 3.79 per nm²": {"rev-vdW-DF2": -2.5, "r²SCAN+rVV10": -3.0, "optB88-vdW": -3.3, "BEEF-vdW": -2.0}}, "note": "An added molecule's energy is a small difference between two layers, which magnifies their errors several times."}, "structure_of_one_layer": {"molecules_per_nm²": 3.79, "cell_Å": [[5.089, 0.0, 0.0], [0.0, 5.184, 0.0], [0.0, 0.0, 42.0]], "atoms_Å": ["O 4.04 3.69 1.00 held", "O 1.29 1.03 1.26 held", "Hf 2.81 4.95 1.89 held", "Hf 0.11 2.40 2.10 held", "O 1.55 3.67 2.67 held", "O 3.63 1.30 3.00 held", "O 3.94 3.97 3.57", "O 0.87 1.61 4.00", "Hf 2.48 2.81 4.46", "Hf 4.75 0.22 4.83", "O 1.25 4.19 5.28", "O 3.18 1.30 5.75", "O 3.61 3.85 6.16", "O 0.43 0.96 6.69", "Hf 2.07 4.96 7.10", "Hf 4.31 2.37 7.47", "O 0.86 3.53 7.91", "O 2.76 1.31 8.39", "O 3.19 3.96 8.79", "O -0.00 1.59 9.32", "Hf 1.64 2.74 9.75", "Hf 3.95 0.17 10.13", "O 0.48 4.20 10.56", "O 2.14 0.96 10.89", "O 3.13 3.36 11.32", "C 3.91 2.71 12.14", "O 4.37 1.56 11.92", "C 4.27 3.45 13.40", "C 5.01 2.60 14.44", "C 5.40 3.47 15.62", "F 4.31 4.18 16.06", "F 6.35 4.41 15.22", "C 5.99 2.66 16.82", "F 5.12 1.64 17.10", "F 7.17 2.11 16.38", "C 6.24 3.47 18.14", "F 7.13 4.47 17.87", "F 5.06 4.02 18.52", "C 6.79 2.61 19.34", "F 5.87 1.66 19.65", "F 7.95 2.00 18.95", "C 7.09 3.45 20.64", "F 8.16 4.27 20.39", "F 6.00 4.22 20.93", "C 7.42 2.58 21.91", "F 6.29 1.91 22.27", "F 8.39 1.68 21.58", "C 7.92 3.41 23.14", "F 9.14 3.94 22.87", "F 7.04 4.42 23.39", "C 8.06 2.59 24.47", "F 6.86 2.15 24.91", "F 8.60 3.40 25.41", "F 8.88 1.52 24.29", "H 3.33 3.86 13.82", "H 4.88 4.32 13.10", "H 5.92 2.15 14.01", "H 4.37 1.78 14.80", "H 1.44 0.22 10.88"]}, "run_times": ["rev-vdW-DF2 relaxation of a molecule in VASP, with the learned potential PET-MAD-S choosing the steps, 2 runs (35 atoms): 858 to 1,319 s each on 32 vCPUs (AMD EPYC).", "single points of a molecule in VASP, in rev-vdW-DF2, optB88-vdW, BEEF-vdW (35 atoms): 770 s on 32 vCPUs (Intel Xeon).", "single points of a molecule in VASP, in r²SCAN+rVV10 (35 atoms): 726 s on 32 vCPUs (AMD EPYC).", "search over packings with the learned potential PET-MAD-S and D3, 13 runs (35 to 83 atoms): 197 to 581 s each on 16 vCPUs (AMD EPYC, Intel Xeon).", "rev-vdW-DF2 relaxation in VASP, with the learned potential PET-MAD-S choosing the steps, 10 runs (59 to 142 atoms): 380 to 3,875 s each on 32 vCPUs (AMD EPYC, Intel Xeon).", "rev-vdW-DF2 relaxation in VASP, with the learned potential PET-MAD-S choosing the steps, 5 runs (24 to 48 atoms): 194 to 946 s each on 16 vCPUs (AMD EPYC, Intel Xeon).", "single points in VASP, in rev-vdW-DF2, optB88-vdW, BEEF-vdW, 4 runs (59 to 142 atoms): 279 to 2,285 s each on 32 vCPUs (AMD EPYC, Intel Xeon).", "single points in VASP, in r²SCAN+rVV10, 6 runs (24 to 142 atoms): 206 to 1,773 s each on 32 vCPUs (AMD EPYC, Intel Xeon).", "single points in VASP, in rev-vdW-DF2, with spin, 3 runs (59 to 142 atoms): 200 to 1,597 s each on 32 vCPUs (AMD EPYC).", "single points in VASP, in rev-vdW-DF2, optB88-vdW, BEEF-vdW, 2 runs (24 to 48 atoms): 453 to 2,069 s each on 16 vCPUs (AMD EPYC).", "search over packings with the learned potential PET-MAD-S and D3, 7 runs (94 to 142 atoms): 722 to 2,045 s each on 32 vCPUs (AMD EPYC, Intel Xeon)."]}